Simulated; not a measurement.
{"series": "NH₂ replaced by X (1.0 per nm², or 1/6 for each (1×1) cell of the unreconstructed face), on GaN(10-10), with one NH₂ on each top Ga and one H on each top N", "what_changes": "the halogen X", "about": "These values are gathered from the members' own records, and the series may have further members that aren't given here. A pair of members is compared in the methods that have both. The methods disagree on it if two put it in opposite orders, each by more than any stated margin, and it's otherwise too close to tell if one is within that margin. Signs are counted likewise. A percentage is null where the mean size is within the margin. Agreement between methods doesn't show that they're right.", "quantities": [{"quantity": "the mean energy of NH₂(surface) + HX(g) → X(surface) + NH₃(g), in eV", "methods_and_checks": ["r²SCAN+rVV10, on the lowest structures that a search on learned potentials and DFT's relaxations found. A mean or a change counts from the starting surface. RPBE, rev-vdW-DF2 and HSE06 are single points on the r²SCAN+rVV10 structures and lattice, and of those only rev-vdW-DF2 has dispersion. The cell keeps the untreated lattice, so a modified layer can be strained. Energies have no zero-point, thermal or spin–orbit terms, and none is a barrier. These values haven't been checked against measurements."], "members": [{"member": "F", "note": "The added atoms lie on the surface, and break none of its back bonds.", "r²SCAN+rVV10": -0.96, "RPBE": -1.09, "rev-vdW-DF2": -0.91, "HSE06": -1.0}, {"member": "Cl", "note": "The added atoms lie on the surface, and break none of its back bonds.", "r²SCAN+rVV10": -1.15, "RPBE": -1.08, "rev-vdW-DF2": -1.09, "HSE06": -1.15}, {"member": "Br", "note": "The added atoms lie on the surface, and break none of its back bonds.", "r²SCAN+rVV10": -1.22, "RPBE": -1.08, "rev-vdW-DF2": -1.14, "HSE06": -1.19}], "agreement": {"margin": 0.03, "all methods": {"on_each_member's_sign": {"agree": 3, "disagree": 0}, "on_each_pair's_order": {"agree": 0, "disagree": 0, "too_close_to_tell": 3}}, "RPBE against r²SCAN+rVV10": {"on_each_member's_sign": {"agree": 3, "disagree": 0}, "on_each_pair's_order": {"agree": 0, "disagree": 0, "too_close_to_tell": 3}, "mean_difference": 0.0267, "mean_absolute_difference_as_percent_of_the_mean_size": 10.2, "mean_absolute_difference_in_changes_between_members_as_percent_of_their_mean_size": 103.8}, "rev-vdW-DF2 against r²SCAN+rVV10": {"on_each_member's_sign": {"agree": 3, "disagree": 0}, "on_each_pair's_order": {"agree": 3, "disagree": 0}, "mean_difference": 0.0633, "mean_absolute_difference_as_percent_of_the_mean_size": 5.7, "mean_absolute_difference_in_changes_between_members_as_percent_of_their_mean_size": 11.5}, "HSE06 against r²SCAN+rVV10": {"on_each_member's_sign": {"agree": 3, "disagree": 0}, "on_each_pair's_order": {"agree": 3, "disagree": 0}, "mean_difference": -0.00333, "mean_absolute_difference_as_percent_of_the_mean_size": 2.1, "mean_absolute_difference_in_changes_between_members_as_percent_of_their_mean_size": 26.9}}}, {"quantity": "the rise of the vacuum level over the slab's inside, in eV", "methods_and_checks": ["r²SCAN+rVV10, on the lowest structures that a search on learned potentials and DFT's relaxations found. A mean or a change counts from the starting surface. RPBE, rev-vdW-DF2 and HSE06 are single points on the r²SCAN+rVV10 structures and lattice, and of those only rev-vdW-DF2 has dispersion. The cell keeps the untreated lattice, so a modified layer can be strained. Energies have no zero-point, thermal or spin–orbit terms, and none is a barrier. These values haven't been checked against measurements."], "members": [{"member": "F", "r²SCAN+rVV10": 0.3, "RPBE": 0.29, "rev-vdW-DF2": 0.29, "HSE06": 0.31}, {"member": "Cl", "r²SCAN+rVV10": 0.42, "RPBE": 0.41, "rev-vdW-DF2": 0.4, "HSE06": 0.42}, {"member": "Br", "r²SCAN+rVV10": 0.44, "RPBE": 0.42, "rev-vdW-DF2": 0.42, "HSE06": 0.44}], "agreement": {"margin": 0.03, "all methods": {"on_each_member's_sign": {"agree": 3, "disagree": 0}, "on_each_pair's_order": {"agree": 2, "disagree": 0, "too_close_to_tell": 1}}, "RPBE against r²SCAN+rVV10": {"on_each_member's_sign": {"agree": 3, "disagree": 0}, "on_each_pair's_order": {"agree": 2, "disagree": 0, "too_close_to_tell": 1}, "mean_difference": -0.0133, "mean_absolute_difference_as_percent_of_the_mean_size": 3.4, "mean_absolute_difference_in_changes_between_members_as_percent_of_their_mean_size": 7.1}, "rev-vdW-DF2 against r²SCAN+rVV10": {"on_each_member's_sign": {"agree": 3, "disagree": 0}, "on_each_pair's_order": {"agree": 2, "disagree": 0, "too_close_to_tell": 1}, "mean_difference": -0.0167, "mean_absolute_difference_as_percent_of_the_mean_size": 4.3, "mean_absolute_difference_in_changes_between_members_as_percent_of_their_mean_size": 7.1}, "HSE06 against r²SCAN+rVV10": {"on_each_member's_sign": {"agree": 3, "disagree": 0}, "on_each_pair's_order": {"agree": 2, "disagree": 0, "too_close_to_tell": 1}, "mean_difference": 0.00333, "mean_absolute_difference_as_percent_of_the_mean_size": 0.9, "mean_absolute_difference_in_changes_between_members_as_percent_of_their_mean_size": 7.1}}}]}